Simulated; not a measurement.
{"property": "nucleation of a metal on a surface: a small cluster, flat against heaped", "metal": "Ir", "atoms": 6, "substrate": "Ti(0001)", "series": ["Ir clusters on Ti(0001), by the number of atoms", "Clusters of 6 atoms on Ti(0001), by the metal", "Clusters of 6 Ir atoms, by the substrate"], "slab": "The slab was cut from the bulk crystal, and its lowest 32 atoms are held. Its cell has 64 atoms.", "method": "Plane-wave PAW DFT, with a dipole correction, a 3×3 k-mesh and 0.15 eV of Gaussian smearing, from which the energies are extrapolated to none. PBEsol (cutoff 420 eV) chose the structures. r²SCAN+rVV10 (570 eV) and RPBE (420 eV) relaxed those again wherever they give a value, with no wider search. Each of these has its own lattice constant, with r²SCAN+rVV10's c/a. In the DFT code each final energy had a search for lower electronic states with collinear spins, which doesn't try every magnetic order. There is no spin–orbit, zero-point or thermal term, and no vibrations were calculated. The free atom is in each method's lowest state, which needn't be the real atom's.", "search": "The learned potentials PET-MAD-S v1.6.0 and PET-OMat-S v1.0.0 (with D3) relaxed 252 random, grown and altered starts, and any that split or came within 4.3 Å of its periodic image was dropped. PBEsol at 420 eV on a 2×2 k-mesh shifted off Γ began to relax 11 of their low structures, and went on with 3, of which 1 had the full settings. A potential also chose some of the relaxations' steps, but every structure here ends on DFT's own forces (at most 0.06 eV/Å, or 0.08 in the other relaxed methods).", "definitions": "A cluster is heaped if an atom sits on top of others, or stands over 1.2 Å above one and clearly further from the slab, so an upright one counts. Any other is called flat, and can be tilted, puckered or even three-dimensional. Either may be a saddle. One under which a bond of the slab has parted counts apart, as reacted. Reactions, alloying and defects weren't searched for. But for their difference, the energies are of the lower of flat and heaped, and a positive binding is a gain.", "known_errors": "This method missed our own marks against measurements. In r²SCAN+rVV10, dimers' binding on metals had a median error of 47% (0.09 eV; always guessing the measured median gives 34%), too strong in 6 of 14, with the right sign in 10 of 11 changes over 0.1 eV. Lone atoms' binding, nearly all on metals, had a median error of 26% (0.53 eV; always guessing the measured median gives 15%), too strong in 21 of 26, with the right sign in 48 of 62 changes over 0.1 eV. Whether the flat cluster of six is the lower gave the observed wetting in 50 of 59 pairs, and wrongly said 'wets' in 9 and 'does not wet' in 0, while guessing that metals alone are wetted gets 50. No nitride, silica or passivated face was among these. A search of twice the effort from another seed, on 25 random pairs of this sort, ended over 0.1 eV lower for 8 of 129 structures and as much higher for 1 (by at most 1.2 eV, or 11% of that one's binding against free atoms). It found 6 forms that the first hadn't, and missed 3. With a denser mesh (and a metal one layer thicker) or a wider sheet, the binding per atom of 12 clusters of four against free atoms moved by at most 0.09 eV (2%). Heaped less flat moved by at most 0.11 eV (10% of its mean size), but for one case whose new search missed the lowest heap, by 2.0 eV.", "doubts": ["Some of these results are doubtful; see the notes after them."], "energies_eV": {"binding per atom, against lone adatoms": {"PBEsol": -0.06, "r²SCAN+rVV10": 0.23, "RPBE": -0.1}, "binding of the last atom, against a lone adatom": {"PBEsol": -0.03, "r²SCAN+rVV10": 0.33, "RPBE": -0.06}, "energy per atom over the bulk metal": {"PBEsol": -0.81, "r²SCAN+rVV10": -0.69, "RPBE": -1.04}, "binding per atom, against free atoms": {"PBEsol": 9.18, "r²SCAN+rVV10": 8.27, "RPBE": 7.57}, "binding against two clusters, of 4 and 2 atoms": {"PBEsol": 0.13, "r²SCAN+rVV10": 0.52}, "binding against two clusters, of 3 and 3 atoms": {"PBEsol": 0.13, "r²SCAN+rVV10": 0.58, "RPBE": 0.16}}, "agreement_on_the_sign": {"binding per atom, against lone adatoms": "the methods disagree"}, "forms_not_found": {"heaped": "The potentials' search gave no heaped structure, so DFT tried none."}, "structures_in_PBEsol": {"surface_cell_ang": [[11.6, 0.0], [5.8, 10.05]], "flat": {"shape": "a line", "raised_atoms": 0, "distances_between_neighbours_ang": [2.61, 2.61, 2.64, 2.67, 2.71], "each_atom's_nearest_in_the_slab_ang": ["Ti 2.38, Ti 2.48, Ti 2.53", "Ti 2.34, Ti 2.50, Ti 2.51", "Ti 2.37, Ti 2.46, Ti 2.56", "Ti 2.36, Ti 2.50, Ti 2.51", "Ti 2.35, Ti 2.39, Ti 2.66", "Ti 2.30, Ti 2.44, Ti 2.48"], "heights_over_the_clean_slab's_highest_atom_but_H_ang": [1.69, 1.73, 1.69, 1.72, 1.65, 1.64], "largest_move_of_a_slab_atom_but_H_ang": 0.37, "atoms'_Hirshfeld_moments_muB": [0.0, 0.0, 0.0, 0.0, 0.0, 0.0], "moment_of_the_cell_muB": 9.9, "work_function_eV": 4.51, "binding_within_the_cluster_lifted_off_and_frozen_eV": 16.31, "binding_of_that_frozen_cluster_to_the_slab_eV": 38.78, "distance_to_its_periodic_image_ang": 5.6, "atoms_from_its_middle_ang": ["Ir 1.24 0.41 0.00", "Ir -3.21 -2.19 0.05", "Ir 3.29 2.04 0.00", "Ir -1.22 -0.46 0.03", "Ir 5.70 3.17 -0.03", "Ir -5.80 -2.97 -0.05"], "nearest_slab_atoms_ang": ["Ti -5.89 -4.41 -1.84", "Ti -4.57 -1.73 -1.80", "Ti 7.23 3.22 -1.81", "Ti -1.54 -1.93 -1.79", "Ti 2.85 0.64 -1.87", "Ti -0.15 0.74 -1.90", "Ti 4.19 3.34 -1.88", "Ti -7.39 -1.87 -1.53", "Ti -2.98 0.56 -1.43", "Ti -3.16 -4.23 -1.41", "Ti 1.25 -1.71 -1.39", "Ti 1.40 3.03 -1.42", "Ti 5.58 0.91 -1.42", "Ti 5.73 5.52 -1.47"]}}, "lone_adatom": {"binding_against_the_free_atom_eV": {"PBEsol": 9.24, "r²SCAN+rVV10": 8.04, "RPBE": 7.67}, "in_PBEsol": {"each_atom's_nearest_in_the_slab_ang": ["Ti 2.36, Ti 2.36, Ti 2.39"], "heights_over_the_clean_slab's_highest_atom_but_H_ang": [1.62], "largest_move_of_a_slab_atom_but_H_ang": 0.16, "atoms'_Hirshfeld_moments_muB": [0.0], "moment_of_the_cell_muB": 13.6, "work_function_eV": 4.43}}, "free_atom's_unpaired_electrons": {"PBEsol": 3.0, "r²SCAN+rVV10": 3.0, "RPBE": 3.0}, "bulk_metal_cohesive_energy_eV": {"PBEsol": 8.38, "r²SCAN+rVV10": 7.58, "RPBE": 6.53}, "clean_slab_in_PBEsol": {"work_function_eV": 4.47}, "other_runs": "Those of the lone adatom, the clean slab and the other references are in this pair's record of two atoms, and each smaller cluster's in its own.", "notes_on_the_results": {"doubts": ["Under the lone adatom, the slab's own moment changed by -4 μB in PBEsol.", "With 5 Ir a learned potential gave a lower structure that came too near its periodic image, such as an endless chain, so a larger cell may hold a lower and longer shape.", "The program questioned the state or energy of the lone adatom in PBEsol (unconfirmed_state), the flat cluster of 5 in PBEsol (unconfirmed_state), the flat cluster in PBEsol (unconfirmed_state) and the clean slab in PBEsol (unconfirmed_state).", "The clean slab is magnetic in PBEsol, r²SCAN+rVV10 and RPBE, which may be an artefact, and the energies there include whatever of that magnetism the metal quenches."]}, "run_times": ["search for a cluster's structures on the learned potential PET-MAD-S v1.6.0 (70 atoms): 746 s on 8 vCPUs (AMD EPYC).", "search for a cluster's structures on the learned potential PET-OMat-S v1.0.0 (70 atoms): 481 s on 8 vCPUs (Intel Xeon).", "PBEsol points of a first look at a cluster (first steps chosen on PET-MAD-S v1.6.0, corrected to them), in the DFT code, 5 runs (70 atoms): 282 to 644 s each on 8 vCPUs (AMD EPYC, Intel Xeon).", "PBEsol points of a first look at a cluster (first steps chosen on PET-OMat-S v1.0.0, corrected to them), in the DFT code, 6 runs (70 atoms): 258 to 401 s each on 8 vCPUs (AMD EPYC, Intel Xeon).", "PBEsol points that relax a cluster (first steps chosen on PET-OMat-S v1.0.0, corrected to them), in the DFT code (70 atoms): 281 s on 8 vCPUs (AMD EPYC).", "PBEsol points that relax a cluster (first steps chosen on PET-MAD-S v1.6.0, corrected to them), in the DFT code (70 atoms): 230 s on 8 vCPUs (AMD EPYC).", "PBEsol points that relax a cluster, with the search for lower states (first steps chosen on PET-OMat-S v1.0.0, corrected to them), in the DFT code (70 atoms): 1,102 s on 16 vCPUs (AMD EPYC).", "r²SCAN+rVV10 points that relax a cluster, with the search for lower states (first steps chosen on PET-OMat-S v1.0.0, corrected to them), in the DFT code (70 atoms): 844 s on 16 vCPUs (AMD EPYC).", "RPBE points that relax a cluster, with the search for lower states (first steps chosen on PET-OMat-S v1.0.0, corrected to them), in the DFT code (70 atoms): 775 s on 16 vCPUs (Intel Xeon).", "PBEsol single points of a cluster lifted off its slab, with the search for lower states, in the DFT code (6 atoms): 262 s on 8 vCPUs (AMD EPYC)."]}